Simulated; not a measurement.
{"material": "Cmcm ZrSi₂(010) on P2₁/c HfO₂(10-1)", "family": "metals on semiconductors and insulators", "design": {"substrate": "HfO2", "film": "ZrSi2", "fit": 1}, "method": "One abrupt interface between two stoichiometric slabs in vacuum, at 0 K, with the film strained to the substrate. Indices are on the axes of each space group's standard setting. Each crystal was relaxed beforehand in r²SCAN+rVV10 in VASP. The learned potential PET-MAD ranked its faces and endings, and with D3 chose the arrangement, and but for magnetic metals and some other magnets set the film's thinning and inner displacements and each slab's far face, which DFT holds as they are. r²SCAN+rVV10 in our DFT code (PAW, 480 eV, dipole correction) relaxed up to 6 Å on each side of the interface, and the same atoms of each slab alone, for up to three pairs of endings. The values are those of the pair with the highest work of separation less the cost of its two cuts, which is the potential's less what the bare slabs gain in DFT. Band edges are those of the unstrained bulk crystals in HSE06, plus any spin–orbit shift from r²SCAN in VASP, lined up by the atoms' potentials in each slab's middle, and followed to the interface along any field there.", "check_against_measurements": {"summary": "The barriers were compared with published measurements on 249 pairs, whatever face was measured and with a pair's two barriers related by its measured gap, and were 0.45 eV off for electrons and 0.53 for holes (root mean square), with the largest misses on wide gaps. Their differences between two substrates under one metal beat predicting none, though for electrons only narrowly without the gaps of over 5 eV, but those between two metals on one substrate didn't: they were 0.44 eV off against 0.38, though 70% of those measured at 0.2 eV or more had the right sign. The works were compared with those of 62 pairs, mostly from liquid drops on ceramics or glass and then raised by 28% (the median by which the solid metals' calculated surface energies exceed their liquids' measured surface tensions), and were 0.76 J/m² too high on average, most of all on nitrides, SiC and diamond, and their differences were worse than predicting none (1.04 against 0.54 J/m²). The dipole is unchecked. Where two metals' barriers were calculated to differ by 0.65 eV or more, the measured difference was typically a third of that, so a ranking of metals is the calculation's, and may not hold in real contacts. The 25 electron barriers that were calculated at 0.6 eV or less, with 1.5 eV or more for holes, were 0.5 eV too low on average. About a fifth of the library was added after this comparison: most of its magnets, ordered alloys and semimetals, every crystal of over 24 atoms, and those with Pr, Nd or a noble gas. Eleven electron barriers with those metals, seven of them Cr's, were then 0.77 eV off, or 0.43 without Cr on BN, which was 2.2 eV too low. Three more were stopped unfinished.", "properties": {"electron barrier": {"bar": "missed, with an error in a change of substrate of 0.63 eV, against a bar of 0.40 and 1.31 for predicting no change", "least_change_taken_as_resolved": "0.65 eV"}, "hole barrier": {"bar": "missed, with an error in a change of substrate of 0.80 eV, against a bar of 0.40 and 1.71 for predicting no change", "least_change_taken_as_resolved": "0.8 eV"}}, "failed": {"a barrier's change between two metals on one substrate": "an error of 0.44 eV, against a bar of 0.40 and 0.38 for predicting no change", "work of separation": "an error in a change of 1.04 J/m², against a bar of 0.45 and 0.54 for predicting no change"}}, "known_limit": "Against measurements of liquid metals on crystals with a gap, this method's works of separation did worse than predicting no change. They are those of ideal, clean faces, and can be many times the measured ones, above all on diamond, SiC and nitrides.", "warnings": ["Nothing tests how far the two crystals would react in time, or whether this interface could be grown. Other faces, endings or oxygen contents can give very different values."], "caution": "Some of these results are doubtful; see the notes after them.", "substrate": {"formula": "HfO2", "space_group": "P2_1/c", "lattice_lengths_A": [5.093, 5.17, 5.267], "face": "(10-1)", "cells_in_the_ending": 1, "outer_planes_before_relaxing": "O, HfO at 0.7 Å, HfO at 1.1 Å, O₂ at 1.9 Å (the cut goes through a plane of O₂, and leaves it partly filled, with O)", "on_the_relaxed_bare_face": "each element's outermost atom lies at a depth of 0.0 Å for O and 0.9 Å for Hf", "hse06_gap_eV": 5.67, "r2scan_rvv10_gap_without_spin_orbit_coupling_eV": 4.57, "spin_orbit_coupling_included": true, "bare_ionisation_energy_eV": 7.58, "bare_electron_affinity_eV": 1.91}, "film": {"formula": "ZrSi2", "space_group": "Cmcm", "lattice_lengths_A": [3.682, 14.811, 3.664], "face": "(010)", "cells_in_the_ending": 1, "outer_planes_before_relaxing": "Zr, Si at 0.8 Å, Si at 2.3 Å", "on_the_relaxed_bare_face": "each element's outermost atom lies at a depth of 0.0 Å for Si and 0.9 Å for Zr", "note": "The lattice lengths are the unstrained crystal's, and the bare levels the strained film's.", "bare_work_function_eV": 4.33}, "fit": "8 cells of ZrSi₂(010) on 3 of HfO₂(10-1), with [101] along [010], in 103.9 Å² and 276 atoms; the film is strained by −0.4% and −3.3% in the plane and +1.7% along its normal", "values": {"electron_barrier_eV": 1.36, "hole_barrier_eV": 4.3, "work_of_separation_J_per_m2": 1.48, "shortest_distance_across_A": 1.89, "interface_dipole_eV": 1.06}, "standard_errors": {}, "definitions": {"electron_barrier_eV": "The substrate's conduction edge less the Fermi level.", "hole_barrier_eV": "The Fermi level less the substrate's valence edge.", "work_of_separation_J_per_m2": "The energy to part the interface into two relaxed slabs, with the film still strained.", "shortest_distance_across_A": "The shortest distance between an atom of the substrate and one of the film.", "interface_dipole_eV": "How far joining raises the film's levels against the substrate's, from where a common vacuum level puts them."}, "search": ["the learned potential PET-MAD, with D3's dispersion, relaxed 32 placings of 3 pairs of endings, and has a work of separation of 1.62 J/m² for this one", "HfO₂ ends, before relaxing and in one cell of its face, in O, HfO at 0.7 Å, HfO at 1.1 Å, O₂ at 1.9 Å (the cut goes through a plane of O₂, and leaves it partly filled, with O)", "ZrSi₂ ends, before relaxing and in one cell of its face, in Zr, Si at 0.8 Å, Si at 2.3 Å"], "other_endings": ["in the same DFT with ZrSi₂ ending in Si₂, Zr at 2.1 Å, Si at 2.9 Å, which ranks 0.15 J/m² behind: electron barrier 2.49 eV, hole barrier 3.17 eV, dipole +1.02 eV and work of separation 1.49 J/m², with a bare work function of 5.42 eV for ZrSi₂ and Si–O nearest across (its joined cell's furthest atom, of O, moved 0.39 Å)", "in the same DFT with ZrSi₂ ending in Si, Zr at 0.8 Å, Si₂ at 2.9 Å, which ranks 0.19 J/m² behind: electron barrier 1.91 eV, hole barrier 3.76 eV, dipole +0.56 eV and work of separation 1.31 J/m², with a bare work function of 4.38 eV for ZrSi₂ and Si–O nearest across (its joined cell's furthest atom, of Si, moved 0.76 Å)"], "bonding": "shortest distance across 1.89 Å (Si–O, the film's atom first); contacts within 1.17 times their covalent radii and 0.7 Å of both atoms' shortest: Si–O 1.0 per nm² at 1.89 Å, Zr–O 7.7 per nm² at 2.03–2.62 Å, Si–Hf 1.0 per nm² at 3.01 Å, Zr–Hf 2.9 per nm² at 3.13–3.20 Å", "structure": {"cell_A": [[5.17, 0.0, 0.0], [0.0, 20.103, 0.0], [0.0, 0.0, 48.0]], "symbols": "O Hf O O Hf O O Hf O O Hf O O Hf O O Hf O O Hf O O Hf O O Hf O O Hf O O Hf O O Hf O O Hf O O Hf O O Hf O O Hf O O Hf O O Hf O O Hf O O Hf O O Hf O O Hf O O Hf O O Hf O O Hf O O Hf O O Hf O O Hf O O Hf O O Hf O O Hf O O Hf O O Hf O O Hf O O Hf O O Hf O O Hf O O Hf O O Hf O O Hf O O Hf O O Hf O O Hf O O Hf O O Hf O O Hf O O Hf O O Hf O O Hf O O Hf O O Hf O O Hf O O Hf O O Hf O O Hf O O Hf O O Hf O O Hf O O Hf O O Hf O Si Si Zr Si Si Zr Si Si Zr Si Si Zr Si Si Zr Si Si Zr Si Si Zr Si Si Zr Si Si Zr Si Si Zr Si Si Zr Si Si Zr Si Si Zr Si Si Zr Si Si Zr Si Si Zr Si Si Zr Si Si Zr Si Si Zr Si Si Zr Si Si Zr Si Si Zr Si Si Zr Si Si Zr Si Si Zr Si Si Zr Si Si Zr Si Si Zr Si Si Zr Si Si Zr Si Si Zr Si Si Zr", "substrate_atoms": 180, "positions_from_the_learned_potential_A": [[4.76, 5.87, 6.82], [5.0, 0.94, 7.76], [3.95, 2.89, 7.73], [1.23, 2.55, 7.94], [0.09, 4.4, 8.14], [0.97, 6.37, 8.78], [3.5, 0.72, 8.99], [2.74, 2.69, 9.43], [3.85, 4.68, 9.63], [1.33, 4.21, 9.97], [2.38, 6.15, 10.18], [1.71, 1.39, 10.71], [4.29, 2.51, 10.9], [4.95, 4.4, 11.55], [3.93, 6.39, 11.7], [1.25, 5.92, 11.97], [0.21, 1.22, 12.08], [0.85, 3.14, 12.74], [3.43, 4.24, 12.9], [2.8, 6.17, 13.54], [3.84, 1.45, 13.68], [1.33, 0.97, 13.94], [2.37, 2.94, 14.08], [1.74, 4.88, 14.71], [4.32, 5.98, 14.88], [4.96, 1.21, 15.51], [3.92, 3.19, 15.65], [1.25, 2.71, 15.91], [0.21, 4.68, 16.05], [0.85, 6.62, 16.69], [3.43, 1.02, 16.85], [2.8, 2.96, 17.49], [3.84, 4.93, 17.63], [1.33, 4.45, 17.89], [2.37, 6.43, 18.03], [1.74, 1.66, 18.66], [4.32, 2.76, 18.83], [4.96, 4.7, 19.46], [3.92, 6.67, 19.6], [1.25, 6.19, 19.86], [0.21, 1.47, 20.0], [0.85, 3.4, 20.64], [3.43, 4.5, 20.8], [2.78, 6.44, 21.42], [3.83, 1.71, 21.57], [1.34, 1.24, 21.85], [2.37, 3.23, 21.93], [1.7, 5.12, 22.62], [4.24, 6.25, 22.88], [4.97, 1.5, 23.34], [3.97, 3.48, 23.5], [1.3, 2.97, 23.87], [0.21, 4.96, 24.02], [0.83, 0.25, 24.58], [3.56, 1.38, 24.79], [2.8, 3.34, 25.27], [3.81, 5.15, 25.61], [1.3, 4.62, 25.89], [2.3, 6.62, 25.92], [2.31, 2.05, 26.78], [4.76, 12.57, 6.82], [5.0, 7.64, 7.76], [3.95, 9.59, 7.73], [1.23, 9.25, 7.94], [0.09, 11.1, 8.14], [0.97, 13.07, 8.78], [3.5, 7.42, 8.99], [2.74, 9.39, 9.43], [3.85, 11.38, 9.63], [1.33, 10.91, 9.97], [2.38, 12.85, 10.18], [1.71, 8.09, 10.71], [4.29, 9.22, 10.9], [4.95, 11.1, 11.55], [3.93, 13.09, 11.7], [1.25, 12.62, 11.97], [0.21, 7.92, 12.08], [0.85, 9.84, 12.74], [3.43, 10.94, 12.9], [2.8, 12.87, 13.54], [3.84, 8.15, 13.68], [1.33, 7.67, 13.94], [2.37, 9.64, 14.08], [1.74, 11.58, 14.71], [4.32, 12.68, 14.88], [4.96, 7.91, 15.51], [3.92, 9.89, 15.65], [1.25, 9.41, 15.91], [0.21, 11.38, 16.05], [0.85, 13.32, 16.69], [3.43, 7.72, 16.85], [2.8, 9.66, 17.49], [3.84, 11.63, 17.63], [1.33, 11.15, 17.89], [2.37, 13.13, 18.03], [1.74, 8.36, 18.66], [4.32, 9.46, 18.83], [4.96, 11.4, 19.46], [3.92, 13.37, 19.6], [1.25, 12.89, 19.86], [0.21, 8.17, 20.0], [0.85, 10.11, 20.64], [3.43, 11.2, 20.8], [2.79, 13.15, 21.43], [3.83, 8.41, 21.62], [1.31, 7.92, 21.86], [2.35, 9.9, 21.94], [1.64, 11.83, 22.55], [4.15, 12.97, 23.0], [4.93, 8.16, 23.43], [3.91, 10.15, 23.61], [1.28, 9.63, 23.79], [0.25, 11.65, 23.97], [0.9, 6.83, 24.54], [3.59, 7.97, 25.0], [2.72, 9.89, 25.35], [3.89, 11.56, 26.01], [1.44, 11.45, 25.58], [2.51, 13.25, 25.82], [1.55, 8.58, 26.35], [4.76, 19.27, 6.82], [5.0, 14.34, 7.76], [3.95, 16.29, 7.73], [1.23, 15.95, 7.94], [0.09, 17.8, 8.14], [0.97, 19.77, 8.78], [3.5, 14.12, 8.99], [2.74, 16.09, 9.43], [3.85, 18.08, 9.63], [1.33, 17.61, 9.97], [2.38, 19.55, 10.18], [1.71, 14.8, 10.71], [4.29, 15.92, 10.9], [4.95, 17.8, 11.55], [3.93, 19.79, 11.7], [1.25, 19.32, 11.97], [0.21, 14.62, 12.08], [0.85, 16.54, 12.74], [3.43, 17.64, 12.9], [2.8, 19.57, 13.54], [3.84, 14.85, 13.68], [1.33, 14.37, 13.94], [2.37, 16.34, 14.08], [1.74, 18.28, 14.71], [4.32, 19.38, 14.88], [4.96, 14.62, 15.51], [3.92, 16.59, 15.65], [1.25, 16.11, 15.91], [0.21, 18.09, 16.05], [0.85, 20.02, 16.69], [3.43, 14.42, 16.85], [2.8, 16.36, 17.49], [3.84, 18.33, 17.63], [1.33, 17.85, 17.89], [2.37, 19.83, 18.03], [1.74, 15.06, 18.66], [4.32, 16.16, 18.83], [4.96, 18.1, 19.46], [3.92, 20.07, 19.6], [1.25, 19.6, 19.86], [0.21, 14.87, 20.0], [0.85, 16.81, 20.64], [3.43, 17.91, 20.8], [2.8, 19.84, 21.41], [3.84, 15.1, 21.62], [1.33, 14.64, 21.87], [2.37, 16.63, 21.98], [1.72, 18.54, 22.64], [4.28, 19.66, 22.84], [4.97, 14.9, 23.44], [3.92, 16.86, 23.61], [1.28, 16.37, 23.92], [0.22, 18.36, 24.01], [0.98, 13.62, 24.55], [3.67, 14.76, 24.99], [2.74, 16.66, 25.45], [3.81, 18.6, 25.52], [1.31, 18.19, 25.85], [2.39, 0.06, 25.77], [2.14, 15.14, 26.84], [2.58, 7.4, 41.17], [2.57, 9.91, 41.18], [3.86, 8.66, 38.98], [1.28, 8.66, 38.19], [5.15, 7.4, 36.64], [2.57, 7.4, 35.8], [3.86, 6.15, 33.64], [3.86, 8.66, 33.65], [2.59, 9.9, 31.47], [2.66, 7.37, 30.52], [3.96, 8.68, 28.9], [4.11, 6.08, 28.43], [2.58, 12.42, 41.17], [2.57, 14.94, 41.18], [3.86, 13.68, 38.98], [1.28, 13.68, 38.19], [5.15, 12.43, 36.64], [2.57, 12.43, 35.8], [3.86, 11.17, 33.64], [3.86, 13.68, 33.65], [2.53, 14.98, 31.51], [2.57, 12.41, 30.62], [3.92, 13.68, 29.16], [3.93, 11.27, 28.25], [5.16, 9.91, 41.17], [5.15, 12.43, 41.18], [1.28, 11.17, 38.98], [3.86, 11.17, 38.19], [2.57, 9.92, 36.64], [5.15, 9.92, 35.8], [1.28, 8.66, 33.64], [1.28, 11.17, 33.65], [5.15, 12.41, 31.51], [0.01, 9.95, 30.52], [1.34, 11.26, 28.91], [1.38, 8.67, 28.37], [2.58, 17.45, 41.17], [2.57, 19.96, 41.18], [3.86, 18.71, 38.98], [1.28, 18.71, 38.19], [5.15, 17.46, 36.64], [2.57, 17.45, 35.8], [3.86, 16.2, 33.64], [3.86, 18.71, 33.65], [2.47, 20.0, 31.5], [2.64, 17.6, 30.51], [3.91, 18.55, 27.39], [3.64, 16.15, 28.5], [5.16, 14.93, 41.17], [5.15, 17.45, 41.18], [1.28, 16.19, 38.98], [3.86, 16.2, 38.19], [2.57, 14.94, 36.64], [5.15, 14.94, 35.8], [1.28, 13.68, 33.64], [1.28, 16.2, 33.65], [5.16, 17.46, 31.55], [5.09, 14.93, 30.8], [1.08, 16.32, 29.35], [1.34, 13.89, 28.53], [2.58, 2.37, 41.17], [2.57, 4.89, 41.18], [3.86, 3.63, 38.98], [1.28, 3.63, 38.19], [5.15, 2.38, 36.64], [2.57, 2.38, 35.8], [3.86, 1.12, 33.64], [3.86, 3.63, 33.65], [2.62, 4.88, 31.48], [2.55, 2.39, 30.58], [3.97, 3.58, 29.06], [3.71, 1.03, 28.44], [5.16, 19.96, 41.17], [5.15, 2.37, 41.18], [1.28, 1.12, 38.98], [3.86, 1.12, 38.19], [2.57, 19.97, 36.64], [5.15, 19.97, 35.8], [1.28, 18.71, 33.64], [1.28, 1.12, 33.65], [5.14, 2.34, 31.49], [4.98, 19.83, 30.5], [1.15, 1.03, 29.19], [1.25, 18.65, 28.29], [5.16, 4.88, 41.17], [5.15, 7.4, 41.18], [1.28, 6.14, 38.98], [3.86, 6.14, 38.19], [2.57, 4.89, 36.64], [5.15, 4.89, 35.8], [1.28, 3.63, 33.64], [1.28, 6.14, 33.65], [0.04, 7.41, 31.48], [0.08, 4.89, 30.57], [1.52, 6.1, 28.81], [1.38, 3.53, 28.24]], "relaxed_positions_A": [[4.76, 5.87, 6.82], [5.0, 0.94, 7.76], [3.95, 2.89, 7.73], [1.23, 2.55, 7.94], [0.09, 4.4, 8.14], [0.97, 6.37, 8.78], [3.5, 0.72, 8.99], [2.74, 2.69, 9.43], [3.85, 4.68, 9.63], [1.33, 4.21, 9.97], [2.38, 6.15, 10.18], [1.71, 1.39, 10.71], [4.29, 2.51, 10.9], [4.95, 4.4, 11.55], [3.93, 6.39, 11.7], [1.25, 5.92, 11.97], [0.21, 1.22, 12.08], [0.85, 3.14, 12.74], [3.43, 4.24, 12.9], [2.8, 6.17, 13.54], [3.84, 1.45, 13.68], [1.33, 0.97, 13.94], [2.37, 2.94, 14.08], [1.74, 4.88, 14.71], [4.32, 5.98, 14.88], [4.96, 1.21, 15.51], [3.92, 3.19, 15.65], [1.25, 2.71, 15.91], [0.21, 4.68, 16.05], [0.85, 6.62, 16.69], [3.43, 1.02, 16.85], [2.8, 2.96, 17.49], [3.84, 4.93, 17.63], [1.33, 4.45, 17.89], [2.37, 6.43, 18.03], [1.74, 1.66, 18.66], [4.32, 2.76, 18.83], [4.96, 4.7, 19.46], [3.92, 6.67, 19.6], [1.25, 6.19, 19.86], [0.21, 1.47, 20.0], [0.85, 3.4, 20.64], [3.43, 4.5, 20.8], [2.79, 6.44, 21.45], [3.83, 1.72, 21.54], [1.34, 1.24, 21.83], [2.37, 3.23, 21.95], [1.71, 5.12, 22.6], [4.27, 6.25, 22.83], [4.96, 1.51, 23.34], [3.96, 3.48, 23.48], [1.29, 2.98, 23.85], [0.2, 4.96, 24.03], [0.8, 0.27, 24.58], [3.47, 1.35, 24.68], [2.8, 3.34, 25.26], [3.82, 5.16, 25.54], [1.32, 4.61, 25.86], [2.31, 6.63, 25.93], [2.41, 2.06, 26.78], [4.76, 12.57, 6.82], [5.0, 7.64, 7.76], [3.95, 9.59, 7.73], [1.23, 9.25, 7.94], [0.09, 11.1, 8.14], [0.97, 13.07, 8.78], [3.5, 7.42, 8.99], [2.74, 9.39, 9.43], [3.85, 11.38, 9.63], [1.33, 10.91, 9.97], [2.38, 12.85, 10.18], [1.71, 8.09, 10.71], [4.29, 9.22, 10.9], [4.95, 11.1, 11.55], [3.93, 13.09, 11.7], [1.25, 12.62, 11.97], [0.21, 7.92, 12.08], [0.85, 9.84, 12.74], [3.43, 10.94, 12.9], [2.8, 12.87, 13.54], [3.84, 8.15, 13.68], [1.33, 7.67, 13.94], [2.37, 9.64, 14.08], [1.74, 11.58, 14.71], [4.32, 12.68, 14.88], [4.96, 7.91, 15.51], [3.92, 9.89, 15.65], [1.25, 9.41, 15.91], [0.21, 11.38, 16.05], [0.85, 13.32, 16.69], [3.43, 7.72, 16.85], [2.8, 9.66, 17.49], [3.84, 11.63, 17.63], [1.33, 11.15, 17.89], [2.37, 13.13, 18.03], [1.74, 8.36, 18.66], [4.32, 9.46, 18.83], [4.96, 11.4, 19.46], [3.92, 13.37, 19.6], [1.25, 12.89, 19.86], [0.21, 8.17, 20.0], [0.85, 10.11, 20.64], [3.43, 11.2, 20.8], [2.79, 13.13, 21.47], [3.84, 8.41, 21.6], [1.33, 7.93, 21.83], [2.35, 9.9, 21.98], [1.63, 11.83, 22.55], [4.15, 12.97, 23.0], [4.94, 8.17, 23.45], [3.9, 10.15, 23.6], [1.26, 9.63, 23.79], [0.23, 11.64, 24.02], [0.91, 6.83, 24.51], [3.6, 7.96, 24.98], [2.74, 9.89, 25.4], [3.97, 11.63, 25.91], [1.51, 11.46, 25.55], [2.58, 13.28, 25.76], [1.54, 8.56, 26.31], [4.76, 19.27, 6.82], [5.0, 14.34, 7.76], [3.95, 16.29, 7.73], [1.23, 15.95, 7.94], [0.09, 17.8, 8.14], [0.97, 19.77, 8.78], [3.5, 14.12, 8.99], [2.74, 16.09, 9.43], [3.85, 18.08, 9.63], [1.33, 17.61, 9.97], [2.38, 19.55, 10.18], [1.71, 14.8, 10.71], [4.29, 15.92, 10.9], [4.95, 17.8, 11.55], [3.93, 19.79, 11.7], [1.25, 19.32, 11.97], [0.21, 14.62, 12.08], [0.85, 16.54, 12.74], [3.43, 17.64, 12.9], [2.8, 19.57, 13.54], [3.84, 14.85, 13.68], [1.33, 14.37, 13.94], [2.37, 16.34, 14.08], [1.74, 18.28, 14.71], [4.32, 19.38, 14.88], [4.96, 14.62, 15.51], [3.92, 16.59, 15.65], [1.25, 16.11, 15.91], [0.21, 18.09, 16.05], [0.85, 20.02, 16.69], [3.43, 14.42, 16.85], [2.8, 16.36, 17.49], [3.84, 18.33, 17.63], [1.33, 17.85, 17.89], [2.37, 19.83, 18.03], [1.74, 15.06, 18.66], [4.32, 16.16, 18.83], [4.96, 18.1, 19.46], [3.92, 20.07, 19.6], [1.25, 19.6, 19.86], [0.21, 14.87, 20.0], [0.85, 16.81, 20.64], [3.43, 17.91, 20.8], [2.8, 19.83, 21.44], [3.85, 15.11, 21.61], [1.34, 14.65, 21.84], [2.38, 16.62, 22.0], [1.73, 18.55, 22.64], [4.32, 19.66, 22.77], [4.99, 14.9, 23.44], [3.92, 16.88, 23.59], [1.28, 16.38, 23.89], [0.2, 18.37, 24.02], [0.99, 13.63, 24.53], [3.7, 14.8, 24.96], [2.73, 16.67, 25.47], [3.79, 18.63, 25.49], [1.32, 18.21, 25.8], [2.35, 0.08, 25.78], [2.17, 15.1, 26.8], [2.62, 7.4, 41.18], [2.61, 9.92, 41.18], [3.9, 8.66, 38.98], [1.32, 8.66, 38.2], [5.19, 7.41, 36.64], [2.61, 7.41, 35.81], [3.9, 6.15, 33.65], [3.9, 8.66, 33.65], [2.64, 9.91, 31.45], [2.67, 7.38, 30.51], [4.0, 8.68, 28.91], [4.08, 6.09, 28.46], [2.62, 12.43, 41.18], [2.61, 14.95, 41.18], [3.9, 13.69, 38.98], [1.32, 13.69, 38.2], [5.19, 12.44, 36.64], [2.61, 12.44, 35.81], [3.9, 11.18, 33.65], [3.9, 13.69, 33.65], [2.58, 14.98, 31.5], [2.6, 12.42, 30.6], [3.98, 13.67, 29.14], [3.94, 11.29, 28.19], [5.2, 9.92, 41.18], [5.19, 12.43, 41.18], [1.32, 11.18, 38.98], [3.9, 11.18, 38.2], [2.61, 9.92, 36.64], [5.19, 9.92, 35.81], [1.32, 8.66, 33.65], [1.32, 11.18, 33.65], [5.18, 12.41, 31.49], [0.06, 9.95, 30.51], [1.36, 11.27, 28.85], [1.43, 8.68, 28.34], [2.62, 17.45, 41.18], [2.61, 19.97, 41.18], [3.9, 18.71, 38.98], [1.32, 18.72, 38.2], [5.19, 17.46, 36.64], [2.61, 17.46, 35.81], [3.9, 16.2, 33.65], [3.9, 18.72, 33.65], [2.52, 19.99, 31.52], [2.71, 17.61, 30.5], [3.93, 18.57, 27.38], [3.71, 16.17, 28.47], [5.2, 14.94, 41.18], [5.19, 17.46, 41.18], [1.32, 16.2, 38.98], [3.9, 16.2, 38.2], [2.61, 14.95, 36.64], [5.19, 14.95, 35.81], [1.32, 13.69, 33.65], [1.32, 16.2, 33.65], [5.23, 17.46, 31.56], [5.14, 14.94, 30.76], [1.15, 16.34, 29.34], [1.4, 13.91, 28.51], [2.62, 2.38, 41.18], [2.61, 4.89, 41.18], [3.9, 3.64, 38.98], [1.32, 3.64, 38.2], [5.19, 2.38, 36.64], [2.61, 2.38, 35.81], [3.9, 1.13, 33.65], [3.9, 3.64, 33.65], [2.66, 4.88, 31.48], [2.61, 2.4, 30.58], [4.01, 3.59, 29.05], [3.82, 1.04, 28.45], [5.2, 19.97, 41.18], [5.19, 2.38, 41.18], [1.32, 1.12, 38.98], [3.9, 1.12, 38.2], [2.61, 19.97, 36.64], [5.19, 19.97, 35.81], [1.32, 18.72, 33.65], [1.32, 1.13, 33.65], [5.19, 2.35, 31.47], [5.02, 19.83, 30.5], [1.24, 1.03, 29.2], [1.27, 18.66, 28.3], [5.2, 4.89, 41.18], [5.19, 7.41, 41.18], [1.32, 6.15, 38.98], [3.9, 6.15, 38.2], [2.61, 4.9, 36.64], [5.19, 4.9, 35.81], [1.32, 3.64, 33.65], [1.32, 6.15, 33.65], [0.06, 7.41, 31.46], [0.12, 4.89, 30.57], [1.49, 6.1, 28.78], [1.41, 3.53, 28.24]], "largest_force_eV_per_A": 0.027}, "notes_on_the_results": {"warnings": ["HfO₂'s bare levels, and so the dipole, are those of its partly filled plane, and may be far from a real surface's. So may the line-up, where the crystals hardly bond.", "The joined cell has rearranged, moving an atom of Si in ZrSi₂ by 1.7 Å, and another search could end elsewhere.", "Alone, the slab of ZrSi₂ has rearranged, moving an atom of Si by 1.6 Å. Its bare levels are that slab's, and the work is measured against it."]}, "run_times": ["structure search with the learned potential PET-MAD and D3 (276 atoms): 871 s on 16 vCPUs (AMD EPYC).", "r²SCAN+rVV10 potentials and edges of a bulk crystal in our DFT code (12 atoms): 13 s on 16 vCPUs (AMD EPYC).", "HSE06 band edges of a bulk crystal in our DFT code (12 atoms): 9 s on 16 vCPUs (AMD EPYC).", "r²SCAN+rVV10 relaxation of a slab in our DFT code, 9 runs (96 to 276 atoms): 93 to 4,625 s each on 16 vCPUs (AMD EPYC, Intel Xeon).", "r²SCAN+rVV10 single point of a slab in our DFT code, 3 runs (276 atoms): 488 to 538 s each on 60 vCPUs (Intel Xeon).", "r²SCAN+rVV10 single point of a slab in our DFT code, 4 runs (96 to 180 atoms): 87 to 345 s each on 16 vCPUs (AMD EPYC, Intel Xeon)."]}